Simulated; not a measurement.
{"series": "Adsorption of NHx on bare tetragonal SrTiO₃(001), SrO-ended", "what_changes": "the number of H", "about": "These values are gathered from the members' own records, and the series may have further members that aren't given here. A pair of members is compared in the methods that have both. The methods disagree on it if two put it in opposite orders, each by more than any stated margin, and it's otherwise too close to tell if one is within that margin. Signs are counted likewise. A percentage is null where the mean size is within the margin. Agreement between methods doesn't show that they're right.", "quantities": [{"quantity": "adsorption energy, in eV", "methods_and_checks": ["Plane-wave PAW DFT, with one adsorbate in a periodic slab's cell. A learned potential proposed the poses, r²SCAN+rVV10 relaxed the best, and the other functionals took its lowest structure, which they relaxed again on metals and left as it was elsewhere, so another form may be lower in them. Each value is for the lowest structure found in which the adsorbate stays whole, counted from the clean slab and the free adsorbate, and is negative for binding. A member that reacted in every start, or in effect in its lowest structure, is missing. Reactions weren't searched for and no barrier was calculated, so a member with no remark on a lower product may be only metastable too. Members can also differ in their cell, as each one's coverage shows, and unlike surfaces in their slab's thickness and in how fully they're ended."], "members": [{"member": "N", "note": "0.8 per nm²; N bonded to the surface's Ti at 2.23 Å, with 1 Ti–O and 2 Sr–O bonds of the slab opened; its class is unchecked against measurements", "r²SCAN+rVV10": -2.21, "rev-vdW-DF2": -2.58, "RPBE-D3": -2.46, "HSE06-D3": -2.32, "ωB97M-V": -2.12}, {"member": "NH2", "note": "0.8 per nm²; N bonded to the surface's Sr at 2.61 Å; its class is unchecked against measurements", "r²SCAN+rVV10": -0.71, "rev-vdW-DF2": -0.83, "RPBE-D3": -0.8, "HSE06-D3": -0.62, "ωB97M-V": -0.5}, {"member": "NH3", "note": "0.8 per nm²; N bonded to the surface's Sr at 2.71 Å, hydrogen-bonded", "r²SCAN+rVV10": -0.74, "rev-vdW-DF2": -0.65, "RPBE-D3": -0.63, "HSE06-D3": -0.78, "ωB97M-V": -0.7}], "agreement": {"margin": 0.05, "all methods": {"on_each_member's_sign": {"agree": 3, "disagree": 0}, "on_each_pair's_order": {"agree": 2, "disagree": 1}}, "rev-vdW-DF2 against r²SCAN+rVV10": {"on_each_member's_sign": {"agree": 3, "disagree": 0}, "on_each_pair's_order": {"agree": 2, "disagree": 0, "too_close_to_tell": 1}, "mean_difference": -0.133, "mean_absolute_difference_as_percent_of_the_mean_size": 15.8, "mean_absolute_difference_in_changes_between_members_as_percent_of_their_mean_size": 30.7}, "RPBE-D3 against r²SCAN+rVV10": {"on_each_member's_sign": {"agree": 3, "disagree": 0}, "on_each_pair's_order": {"agree": 2, "disagree": 0, "too_close_to_tell": 1}, "mean_difference": -0.0767, "mean_absolute_difference_as_percent_of_the_mean_size": 12.3, "mean_absolute_difference_in_changes_between_members_as_percent_of_their_mean_size": 24.0}, "HSE06-D3 against r²SCAN+rVV10": {"on_each_member's_sign": {"agree": 3, "disagree": 0}, "on_each_pair's_order": {"agree": 2, "disagree": 0, "too_close_to_tell": 1}, "mean_difference": -0.02, "mean_absolute_difference_as_percent_of_the_mean_size": 6.6, "mean_absolute_difference_in_changes_between_members_as_percent_of_their_mean_size": 13.3}, "ωB97M-V against r²SCAN+rVV10": {"on_each_member's_sign": {"agree": 3, "disagree": 0}, "on_each_pair's_order": {"agree": 2, "disagree": 0, "too_close_to_tell": 1}, "mean_difference": 0.113, "mean_absolute_difference_as_percent_of_the_mean_size": 9.3, "mean_absolute_difference_in_changes_between_members_as_percent_of_their_mean_size": 11.3}}}]}